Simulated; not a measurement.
{"formula": "Ac3AgSiS7", "space_group": "P6_3", "property": "orbital make-up of the electronic states", "method": {"name": "r²SCAN, with Löwdin's projections of the states", "program": "our DFT code", "known_error": "In our tests on 61 crystals, our DFT code and VASP agreed within 0.05 eV on a centre and 1 point on a share nine times in ten, but another choice of orbitals often changes a share by 10 to 60% of itself, and typically moves a centre by 0.1 eV, or by 0.3 for an early metal's d and 0.7 for a metal's p."}, "notes": ["Our DFT code projects the states on free atoms' orbitals, made orthogonal by Löwdin's method, and our own script averages over energy, so counts and shares are approximate.", "A shell's centre is the mean energy of the middle 80% of its filled states, over all its element's atoms, and its marks are the means around their 10% and 90% points. Its count includes its share of the bonds, so a formally empty shell has one too.", "Energies are from the valence-band top, and states are counted down to −12 eV, or −17 for Ac 6d, Si 3p and S 3p. A shell may have gaps between its marks, so its centre is a mean and needn't be a level. Weight in a distant band can pull a mark far out, and the centre too.", "The shares of the highest filled and the lowest empty state are means over any states that are degenerate with them. Those within 0.3 eV can differ, since a flatter band nearby can outweigh that state.", "The rest of the states lies in shells that aren't named, such as most elements' outer s, or in no orbital, as between the atoms. Most metals' empty p shells aren't projected on, so their neighbours' counts and shares take in part of that weight.", "The d shell of Ac is wide enough to take in part of the neighbours' states, so its weight in the filled states can be too high.", "The f shell of Ac is empty in the free atom, so its count is mixed in from other states, and its weight in the filled states depends much on the projection.", "r²SCAN puts the empty f levels of Ac too low, so their share of the lowest empty states can be too high.", "The values leave out spin–orbit coupling.", "The remaining notes are on the crystal's structure and ground state.", "r²SCAN puts Cu's and Ag's filled d levels too high, so such a compound's gap is typically 0.6 to 1.1 eV too narrow, and can close."], "values": {"filled_shells": {"Ag 4d": {"electrons_per_atom": 9.8, "centre_eV": -3.32, "lower_mark_eV": -4.1, "upper_mark_eV": -1.1}, "Ac 6d": {"electrons_per_atom": 1.7, "centre_eV": null, "lower_mark_eV": null, "upper_mark_eV": -0.9}, "Ac 5f": {"electrons_per_atom": 0.5, "centre_eV": -2.49, "lower_mark_eV": -10.1, "upper_mark_eV": -0.4}, "Si 3p": {"electrons_per_atom": 2.2, "centre_eV": null, "lower_mark_eV": null, "upper_mark_eV": -3.1}, "S 3p": {"electrons_per_atom": 4.7, "centre_eV": -1.96, "lower_mark_eV": -4.4, "upper_mark_eV": -0.5}}, "shares_within_0.3_eV_of_the_valence_band_top_percent": {"S 3p": 75, "Ag 4d": 13, "Ac 5f": 5, "Ac 6d": 4, "the rest": 3}, "shares_within_0.3_eV_of_the_conduction_band_bottom_percent": {"Ac 6d": 77, "Ac 5f": 5, "S 3p": 4, "Si 3p": 2, "the rest": 11}, "shares_of_the_highest_filled_state_percent": {"S 3p": 79, "Ag 4d": 9, "Ac 5f": 5, "Ac 6d": 4, "the rest": 2}, "shares_of_the_lowest_empty_state_percent": {"Ac 6d": 79, "Ac 5f": 4, "Si 3p": 3, "S 3p": 3, "the rest": 10}}, "structure": {"cell": {"a": 10.81, "c": 5.927}, "sites": [["Ag", "2a", 0, 0, 0], ["Ac", "6c", 0.1177, 0.3594, 0.0245], ["Si", "2b", "1/3", "2/3", 0.6104], ["S", "2b", "1/3", "2/3", 0.2546], ["S", "6c", 0.082, 0.2586, 0.5167], ["S", "6c", 0.1252, 0.5974, 0.7463]], "relaxed_in": "r²SCAN", "starting_structure": "a guess, made by putting other elements into another crystal's structure, and relaxing or resizing it with learned potentials"}, "ground_state": {"method": "r²SCAN", "program": "our DFT code", "energy_above_hull_meV_per_atom": 0, "magnetic_order": "none"}, "notes_on_the_results": {"notes": ["Part of Ac 6d lies far down, among the s bands, which pull its lower mark down to −12.0 eV, and can pull its centre too, which comes out at −3.63 eV, so neither is given as a value.", "Part of Si 3p lies far down, among the s bands, which pull its lower mark down to −12.5 eV, and can pull its centre too, which comes out at −6.57 eV, so neither is given as a value."]}, "run_times": {"this_property": ["Our DFT code, r²SCAN single point with density of states (24 atoms, 45 k-points, 360-point k-mesh for the density of states): 2.4 min on 16 vCPUs (Intel Xeon)."]}}